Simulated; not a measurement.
{"property": "how strain changes a point defect's energies", "host": "wurtzite ZnO", "formula": "ZnO", "defect": "Li on a site of Zn paired with N on a site of O", "symbol": "Li_Zn–N_O", "method": "Plane-wave PAW DFT, in a supercell of 300 sites with one k-point at Γ, Gaussian smearing of 0.01 eV and no symmetry, at 0 K and without vibrations, dispersion or spin–orbit coupling. Each charge starts from its own lowest site, structure and spin, which a search of many sites, rebonded shapes and random moves had found in r²SCAN and HSE06, without strain and with an older build. HSE06 relaxed the atoms to 0.005 eV/Å without strain, and to 0.01 at each strain of the series. DD-r²SCAN and r²SCAN each moved the atoms again, without strain. Each method has its own lattice and elastic constants, and its cutoff's middle is 510 eV in HSE06, 570 eV in DD-r²SCAN and 570 eV in r²SCAN. DD-r²SCAN is a dielectric-dependent global hybrid on r²SCAN, whose 23.1% of exact exchange is the inverse of r²SCAN's optical permittivity. Each relaxed cell was searched for lower electronic states, with an open shell's net spin held. A strained one starts from the unstrained structure and magnetic order, so another form may come lower under strain. Dipoles come from the stress less the perfect supercell's, averaged over the defect's own symmetry. Charged formation energies have Kumagai and Oba's correction, with r²SCAN's static permittivity and its slope in the strain. Their dipoles take the band edge's own slope, in place of the program's estimated offset.", "known_error": "Against measurements, and as a share of their mean size, HSE06 missed the volumes of 12 dopants in Si, Ge, GaAs and diamond by 20% on average, the pressure shifts of 16 levels in Si, Ge, GaAs and InP by 19%, and the traceless dipoles of 6 defects in Si and diamond by 26%, with every clear sign right. Most of those levels' shifts are largely the band's own. No other host was checked, and so no oxide or nitride.", "definitions": "Strain and stress are positive in tension. The conventional cell's a lies along x and its b in the plane of x and y, and tensors are listed as xx, yy, zz, yz, xz and xy. The elastic dipole is minus the formation energy's slope in the strain, with the atoms' chemical potentials fixed. The relaxation volume is that energy's slope in the pressure, where 1 Å³ is 6.24 meV/GPa. It's the crystal's change of volume at a fixed number of sites. An atom's listed neighbours are only its nearest, and may leave out bonds that are over about a tenth longer. A charged defect's values depend on where its electrons go, and have the Fermi level tied to the valence band's top unless they name the conduction band. Where a strain splits either edge, dipoles and slopes take its mean, while the series takes the highest valence state and the lowest conduction one. Under biaxial strain the crystal is a film on the named plane with a free face, and under uniaxial stress a bar along the named direction with free sides, both by linear elasticity. The values hold only for the printed form and its copies under the host's symmetry. Any form on an unlike site or along an unlike bond (basal instead of along c, or the reverse) wasn't strained, though it can lie close in energy and have slopes of the other sign.", "notes": ["By the search it can also take the charge +2 and +4, at which it wasn't strained."], "host_crystal": {"space_group": "P6_3mc", "a_b_c_Å": {"HSE06": [3.249, 3.249, 5.221], "DD-r²SCAN": [3.226, 3.226, 5.176], "r²SCAN": [3.236, 3.236, 5.211]}, "volume_per_atom_Å3": {"HSE06": 11.94, "DD-r²SCAN": 11.66, "r²SCAN": 11.81}, "bulk_modulus_GPa": {"HSE06": 145, "DD-r²SCAN": 158, "r²SCAN": 150}, "elastic_constants_in_HSE06_GPa": {"C11": 213, "C12": 121, "C13": 105, "C33": 219, "C44": 43, "C66": 46}, "band_gap_eV": {"HSE06": 2.52, "DD-r²SCAN": 3.41, "r²SCAN": 1.26}, "gap_under_pressure_meV_per_GPa": {"HSE06": 16.1, "DD-r²SCAN": 15.4, "r²SCAN": 10.3}, "dipole_to_add_per_unit_charge_for_the_conduction_band_in_HSE06_eV": [1.6, 1.6, 3.6, 0.0, 0.0, 0.0]}, "states": [{"charge": -1, "net_spin_μB": 1, "structure_in_HSE06": {"point_group_within_0.04_Å": "3m", "in_words": "One Li has 3 O at 1.94 Å, and lies 0.19 Å from a site of Zn, which in the perfect crystal has 4 neighbours at a mean 1.98 Å. One N has 3 Zn at 1.93 Å, and lies 0.18 Å from a site of O, which in the perfect crystal has 4 neighbours at a mean 1.98 Å. The largest moments, in μB, are 0.76 on N.", "nearest_atoms_Å": ["Li 0.00 0.00 -1.18", "N 0.00 0.00 1.18", "Zn 0.00 -1.89 1.57", "Zn 1.64 0.94 1.57", "Zn -1.64 0.94 1.57", "O 0.00 -1.88 -1.62", "O 1.63 0.94 -1.62", "O -1.63 0.94 -1.62"]}, "Bader_charges_and_volumes_in_HSE06": "Li +0.89 e and 3.2 Å³; N -1.18 e and 16.0 Å³; the perfect host's O -1.31 e and 13.4 Å³; the perfect host's Zn +1.31 e and 10.4 Å³", "elastic_dipole_eV": {"HSE06": [-0.2, -0.2, -1.1, 0.0, 0.0, 0.0], "DD-r²SCAN": [-0.3, -0.3, -1.6, 0.0, 0.0, 0.0], "r²SCAN": [-1.1, -1.1, -2.6, 0.0, 0.0, 0.0]}, "relaxation_volume_Å3": {"HSE06": -0.6, "DD-r²SCAN": -0.8, "r²SCAN": -1.7}, "relaxation_volume_with_the_Fermi_level_at_the_conduction_band_Å3": {"HSE06": -3.2, "DD-r²SCAN": -3.3, "r²SCAN": -3.4}, "slopes_of_the_formation_energy": {"meV_per_%_of_biaxial_strain": {"(0 0 1)": {"HSE06": -8, "DD-r²SCAN": -11, "r²SCAN": -5}}, "meV_per_%_of_strain_under_uniaxial_stress": {"[1 0 0]": {"HSE06": -2, "DD-r²SCAN": -3, "r²SCAN": -1}}}}], "agreement_of_the_methods": "Each of the defect's volumes and slopes has 3 methods. Of the 3 that aren't close to zero, they agree on every sign, and their range is a median 55% of the largest size.", "series_in_HSE06": {"hydrostatic_pressure": {"volume_change_%": [-1.5, 0.0, 1.5], "pressure_GPa": [2.25, 0.0, -2.1], "band_gap_eV": [2.559, 2.524, 2.489], "charge_-1": {"change_in_formation_energy_meV": [-13, 0, 3], "mean_distance_from_Li_to_its_3_nearest_O_Å": [1.921, 1.936, 1.952], "mean_distance_from_N_to_its_3_nearest_Zn_Å": [1.921, 1.929, 1.936]}}, "biaxial_strain_on_(0 0 1)": {"strain_%": [-2.0, -1.0, 0.0, 1.0, 2.0], "stress_GPa": [-4.88, -2.39, 0.0, 2.27, 4.43], "volume_change_per_unit_strain": 1.04, "band_gap_eV": [2.508, 2.519, 2.524, 2.523, 2.516], "rise_of_the_valence_top_beyond_its_mean_slope_meV": [2, 1, 0, 1, 3], "charge_-1": {"change_in_formation_energy_meV": [12, 7, 0, -9, -20], "mean_distance_from_Li_to_its_3_nearest_O_Å": [1.899, 1.917, 1.936, 1.957, 1.98], "mean_distance_from_N_to_its_3_nearest_Zn_Å": [1.913, 1.921, 1.929, 1.938, 1.947]}}, "uniaxial_stress_along_[1 0 0]": {"strain_%": [-1.0, 0.0, 1.0], "stress_GPa": [-1.33, 0.0, 1.3], "volume_change_per_unit_strain": 0.29, "band_gap_eV": [2.506, 2.524, 2.507], "rise_of_the_valence_top_beyond_its_mean_slope_meV": [17, 0, 16], "charge_-1": {"change_in_formation_energy_meV": [-15, 0, -19], "mean_distance_from_Li_to_its_3_nearest_O_Å": [1.931, 1.936, 1.943], "mean_distance_from_N_to_its_3_nearest_Zn_Å": [1.926, 1.929, 1.931]}}}, "run_times": ["HSE06 relaxation and search for lower states of the perfect supercell, in the DFT code (300 atoms): 42 s on one H200.", "HSE06 relaxation and search for lower states, in the DFT code (300 atoms): 55 s on one H100.", "HSE06 relaxations and searches for lower states under strain of the perfect supercell, in the DFT code, 3 runs (300 atoms): 83 to 149 s each on one H200.", "HSE06 relaxations and searches for lower states under strain, in the DFT code (300 atoms): 429 s on one H100.", "DD-r²SCAN relaxation and search for lower states of the perfect supercell, in the DFT code (300 atoms): 66 s on one H200.", "DD-r²SCAN relaxation and search for lower states, in the DFT code (300 atoms): 74 s on one H100.", "r²SCAN relaxation and search for lower states of the perfect supercell, in the DFT code (300 atoms): 86 s on 32 vCPUs (AMD EPYC).", "r²SCAN relaxation and search for lower states, in the DFT code (300 atoms): 213 s on 32 vCPUs (Intel Xeon)."]}